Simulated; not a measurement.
{"series": "Slip in L1₂ Cu3Au", "what_changes": "the fault or slip", "about": "These values are gathered from the members' own records, and the series may have further members that aren't given here. A pair of members is compared in the methods that have both. The methods disagree on it if two put it in opposite orders, each by more than any stated margin, and it's otherwise too close to tell if one is within that margin. Signs are counted likewise. A percentage is null where the mean size is within the margin. Agreement between methods doesn't show that they're right.", "quantities": [{"quantity": "the highest energy on the straight path, in mJ/m²", "methods_and_checks": ["r²SCAN relaxed a member in the DFT code, with plane waves and PAW, and any other functional is a single point on that structure, scaled to its own volume but for HSE06 and TASK. The energy of slip hasn't been checked against measurements."], "members": [{"member": "slip by 1/2[1 -1 0] on (1 1 1)", "r2SCAN": 518.0, "PBEsol": 551.0, "RPBE": 428.0, "LDA": 581.0}, {"member": "slip by 1/2[1 1 0] on (0 0 1)", "r2SCAN": 684.0, "PBEsol": 763.0, "RPBE": 568.0, "LDA": 799.0}, {"member": "slip by 1/6[1 1 -2] on (1 1 1)", "r2SCAN": 197.0, "PBEsol": 201.0, "RPBE": 159.0, "LDA": 214.0}], "agreement": {"margin": 5.0, "all methods": {"on_each_member's_sign": {"agree": 3, "disagree": 0}, "on_each_pair's_order": {"agree": 3, "disagree": 0}}, "PBEsol against r2SCAN": {"on_each_member's_sign": {"agree": 3, "disagree": 0}, "on_each_pair's_order": {"agree": 3, "disagree": 0}, "mean_difference": 38.7, "mean_absolute_difference_as_percent_of_the_mean_size": 8.3, "mean_absolute_difference_in_changes_between_members_as_percent_of_their_mean_size": 15.4}, "RPBE against r2SCAN": {"on_each_member's_sign": {"agree": 3, "disagree": 0}, "on_each_pair's_order": {"agree": 3, "disagree": 0}, "mean_difference": -81.3, "mean_absolute_difference_as_percent_of_the_mean_size": 17.4, "mean_absolute_difference_in_changes_between_members_as_percent_of_their_mean_size": 16.0}, "LDA against r2SCAN": {"on_each_member's_sign": {"agree": 3, "disagree": 0}, "on_each_pair's_order": {"agree": 3, "disagree": 0}, "mean_difference": 65.0, "mean_absolute_difference_as_percent_of_the_mean_size": 13.9, "mean_absolute_difference_in_changes_between_members_as_percent_of_their_mean_size": 20.1}}}]}